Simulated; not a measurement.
{"series": "Thermal ALD on Ir(111) from Ir(EtCp)(cod)", "what_changes": "the co-reactant", "about": "These values are gathered from the members' own records, and the series may have further members that aren't given here. A pair of members is compared in the methods that have both. The methods disagree on it if two put it in opposite orders, each by more than any stated margin, and it's otherwise too close to tell if one is within that margin. Signs are counted likewise. A percentage is null where the mean size is within the margin. Agreement between methods doesn't show that they're right.", "quantities": [{"quantity": "the lowest temperature at which the film grows, limited or not, in K", "methods_and_checks": ["Our own mean-field simulations of thermal ALD on one face of the film, every 25 °C from 50 to 650 °C, with rate constants from plane-wave DFT: rev-vdW-DF2's structures and vibrations, and each functional's single points. Doses are 10 Pa of the precursor for 2 s and 100 Pa of each co-reactant for 10 s. optB88-vdW is close kin to rev-vdW-DF2, and RPBE has no dispersion, which can give a molecule a false barrier to landing. The model has only the film's own surface and buries free carbon only where a quantity says so, so it can miss the decomposition that ends a real window. It assumes that by-products never return, so that an uphill cycle can run, that a dose of Si or B limits itself, and that just one layer of a compound film can react in a cycle, and mixes freely. It also assumes that H and a co-reactant's own species don't crowd the precursor's, though in DFT's layers they do. Many windows rest on that, so a note gives rev-vdW-DF2's value with shared crowding where it differs. Each cycle has its own list of steps, whose choice can change a carbon-bearing precursor's growth hundreds of times, and decide whether there is any. A full layer can jam, since a step's products need their whole size in it, which can give a false lack of growth. Growth can be very sensitive to those sizes: making one residue 7% smaller cut one cycle's a hundredfold, and giving fragments that differ only in H their own sizes, in place of one, moved some onsets by over 200 K, in several functionals alike. Growth counts as the film's where it's near its composition, the precursor doesn't go on depositing with its residues, and no one foreign solid stays favoured, with over one atom a nm² of its foreign elements on the face, through all the doses (in unlimited growth, the precursor's) of the last cycle, or of most of the last ones where they swing. One usually is after some dose, so a real film may be impure. Growth doesn't count as self-limited where a longer dose of the precursor, or of a co-reactant with Al or Zn, was found to raise the deposit steeply, to several layers. All four functionals put every checked deposition from a halide, a carbonyl or RuO4 too far uphill, by about half of its enthalpy's mean size, so a lack of growth, or etching, may be false even where they agree. This model missed our pass mark against published processes (70% of each outcome right, and temperatures within 50 K, better than guessing their median and 75% in order). So did an earlier version, whose cases guided its changes. It ran at its own doses, on flat faces, and is fitted to no case, but wasn't built blind to any. Growth counted, self-limited or not, at any temperature that the paper tried, unless one foreign solid stayed favoured. The figures are rev-vdW-DF2's. Its new cases are too few for a pass. Of 6 processes that grew the metal, it grew it in 3, but all of those are just old cases with one more dose. In 6 that grew an oxide or a nitride, it grew no metal, but nothing else either. For 7 precursors, its temperatures of decomposition were a mean 219 K from the published ones (42% of the absolute temperature; +162 K with its sign), or 120 K (23%; +40 K) if their carbon can become graphite, against 85 K for guessing their median. Many of the published ones are only upper bounds, and one is disputed. On the old cases, which are no test of the changes, it grew the metal in 19 of the 24 that did (RPBE in 4, and rev-vdW-DF2 in 2 if every adsorbate crowds every other), and wrongly in 3 of the 11 that didn't. It was off by 78 K (16%; +58 K) in 18 lowest reported temperatures of growth, against 47 K for guessing, and by 267 K (50%; +255 K) in 8 of decomposition, or 126 K (24%; +37 K) with graphite, against 86 K. Temperatures outside 50 to 650 °C count as those ends, and without graphite 9 of the 15 precursors didn't decompose below 650 °C. Most of the processes that grew the metal burn the ligands of Ru, Rh or Ir, and none confirms the model's growth from a chloride, or of a silicide or an aluminide. The model also missed our pass mark on published processes for Co, Cu, Ni, Pt, W and four nitrides, with no silicide or aluminide among them. They were listed beforehand, but the model was then changed after runs on closely related cycles, and a few weren't calculated. In rev-vdW-DF2 it grew the metal in 13 of 15 that did (7 if every adsorbate crowds every other, and 4 in RPBE), though two of those were only a Cu precursor's own decomposition. The count stayed at 13 until more of nitrogen's steps were added, which made it 14, but that came after these results had been seen, so the gain is no test. It grew the metal in just 2 of 12 more that had been set aside as poorer tests. It grew a conducting nitride in 2 of 10 that did, and only from 450 °C. Of 28 that gave an oxide, another nitride or nothing, it wrongly grew the conductor in 11 (4 with that crowding), and nothing in 14. With O₂ or O₃ as the only co-reactant, all 12 processes of Co, Cu, Ni and W really gave oxides, but it gave the metal in 7. It was off by a mean 122 K (23% of the absolute temperature; +89 K with its sign) in 11 lowest reported temperatures of growth, most of all on the nitrides, against 79 K for guessing their median. In 11 temperatures of decomposition, many only bounds and none on Cu or Ni, it was off by 264 K (51%; +264 K), or 135 K (26%; +84 K) with graphite, against 66 K. Those figures count as 650 °C the 2 that didn't grow below that, and the 7 that didn't decompose (1 with graphite)."], "members": [{"member": "(CH3)2NNH2", "note": "None up to 923 K in rev-vdW-DF2, r²SCAN+rVV10, optB88-vdW and RPBE. With shared crowding, 773 K. The cycles already deposit from 823 K in r²SCAN+rVV10 (solid C) and 848 K in optB88-vdW (solid C), and only the favouring of that solid keeps this from counting. How much of it would form wasn't calculated. The precursor's carbon has no sink in the model's main runs, so any that stays shuts the face, and limits the growth by assumption. A lack of deposition by the precursor alone, or a window's upper end, is therefore no sign that it's stable. In the other limit, if its carbon can also become graphite with no barrier, which may be too easy, the precursor alone first goes on depositing at 350 °C in rev-vdW-DF2. Only bare C atoms and chains become graphite, so any other fragments can jam the face, and delay that by over 100 K."}, {"member": "(CH3)3CNH2", "note": "None up to 923 K in rev-vdW-DF2, r²SCAN+rVV10, optB88-vdW and RPBE. The precursor's carbon has no sink in the model's main runs, so any that stays shuts the face, and limits the growth by assumption. A lack of deposition by the precursor alone, or a window's upper end, is therefore no sign that it's stable. In the other limit, if its carbon can also become graphite with no barrier, which may be too easy, the precursor alone first goes on depositing at 350 °C in rev-vdW-DF2. Only bare C atoms and chains become graphite, so any other fragments can jam the face, and delay that by over 100 K."}, {"member": "CH3CH(CH3)OH", "note": "None up to 923 K in rev-vdW-DF2, r²SCAN+rVV10, optB88-vdW and RPBE. The precursor's carbon has no sink in the model's main runs, so any that stays shuts the face, and limits the growth by assumption. A lack of deposition by the precursor alone, or a window's upper end, is therefore no sign that it's stable. In the other limit, if its carbon can also become graphite with no barrier, which may be too easy, the precursor alone first goes on depositing at 350 °C in rev-vdW-DF2. Only bare C atoms and chains become graphite, so any other fragments can jam the face, and delay that by over 100 K."}, {"member": "CH3CH2I and then H2", "note": "None up to 923 K in rev-vdW-DF2, optB88-vdW and RPBE. The cycles already deposit from 623 K in rev-vdW-DF2 (solid C) and 573 K in optB88-vdW (solid C), and only the favouring of that solid keeps this from counting. How much of it would form wasn't calculated. The precursor's carbon has no sink in the model's main runs, so any that stays shuts the face, and limits the growth by assumption. A lack of deposition by the precursor alone, or a window's upper end, is therefore no sign that it's stable. In the other limit, if its carbon can also become graphite with no barrier, which may be too easy, the precursor alone first goes on depositing at 350 °C in rev-vdW-DF2. Only bare C atoms and chains become graphite, so any other fragments can jam the face, and delay that by over 100 K.", "r²SCAN+rVV10": 623.0}, {"member": "CH3CH2OH", "note": "None up to 923 K in rev-vdW-DF2, r²SCAN+rVV10, optB88-vdW and RPBE. The precursor's carbon has no sink in the model's main runs, so any that stays shuts the face, and limits the growth by assumption. A lack of deposition by the precursor alone, or a window's upper end, is therefore no sign that it's stable. In the other limit, if its carbon can also become graphite with no barrier, which may be too easy, the precursor alone first goes on depositing at 350 °C in rev-vdW-DF2. Only bare C atoms and chains become graphite, so any other fragments can jam the face, and delay that by over 100 K."}, {"member": "CH3OH", "note": "None up to 923 K in rev-vdW-DF2, r²SCAN+rVV10, optB88-vdW and RPBE. The precursor's carbon has no sink in the model's main runs, so any that stays shuts the face, and limits the growth by assumption. A lack of deposition by the precursor alone, or a window's upper end, is therefore no sign that it's stable. In the other limit, if its carbon can also become graphite with no barrier, which may be too easy, the precursor alone first goes on depositing at 350 °C in rev-vdW-DF2. Only bare C atoms and chains become graphite, so any other fragments can jam the face, and delay that by over 100 K."}, {"member": "H2", "note": "None up to 923 K in rev-vdW-DF2, optB88-vdW and RPBE. The cycles already deposit from 598 K in rev-vdW-DF2 (solid C) and 573 K in optB88-vdW (solid C), and only the favouring of that solid keeps this from counting. How much of it would form wasn't calculated. The precursor's carbon has no sink in the model's main runs, so any that stays shuts the face, and limits the growth by assumption. A lack of deposition by the precursor alone, or a window's upper end, is therefore no sign that it's stable. In the other limit, if its carbon can also become graphite with no barrier, which may be too easy, the precursor alone first goes on depositing at 350 °C in rev-vdW-DF2. Only bare C atoms and chains become graphite, so any other fragments can jam the face, and delay that by over 100 K.", "r²SCAN+rVV10": 623.0}, {"member": "H2O", "note": "None up to 923 K in RPBE. With shared crowding, 673 K. The cycles already deposit from 598 K in optB88-vdW (solid C), and only the favouring of that solid keeps this from counting. How much of it would form wasn't calculated. At 400 °C rev-vdW-DF2 favours solid C after Ir(EtCp)(cod), by 0.69 eV an atom. The model keeps such atoms on top, for another dose to remove, so a real film may be less pure, or that solid. The precursor's carbon has no sink in the model's main runs, so any that stays shuts the face, and limits the growth by assumption. A lack of deposition by the precursor alone, or a window's upper end, is therefore no sign that it's stable. In the other limit, if its carbon can also become graphite with no barrier, which may be too easy, the precursor alone first goes on depositing at 350 °C in rev-vdW-DF2. Only bare C atoms and chains become graphite, so any other fragments can jam the face, and delay that by over 100 K. ", "rev-vdW-DF2": 648.0, "r²SCAN+rVV10": 723.0, "optB88-vdW": 723.0}, {"member": "H2O2", "note": "None up to 923 K in RPBE. With shared crowding, none. At 325 °C rev-vdW-DF2 favours solid C after Ir(EtCp)(cod), by 0.72 eV an atom; and IrO2 after H2O2, by 0.41 eV an atom. The model keeps such atoms on top, for another dose to remove, so a real film may be less pure, or that solid. The precursor's carbon has no sink in the model's main runs, so any that stays shuts the face, and limits the growth by assumption. A lack of deposition by the precursor alone, or a window's upper end, is therefore no sign that it's stable. In the other limit, if its carbon can also become graphite with no barrier, which may be too easy, the precursor alone first goes on depositing at 350 °C in rev-vdW-DF2. Only bare C atoms and chains become graphite, so any other fragments can jam the face, and delay that by over 100 K. IrO2 or IrO3 leaves as fast as its vapour pressure in the model allows at 325 to 600 and 650 °C in rev-vdW-DF2; 500 to 650 °C in r²SCAN+rVV10; 350 to 650 °C in optB88-vdW. That rate is an upper bound, and the pressure can be several powers of ten off, so any etching, onset or end of growth there is unsure. Up to 400 °C the film is etched as IrO3 in only some functionals (375 to 400 °C in rev-vdW-DF2; 400 °C in optB88-vdW; 100 to 400 °C in RPBE), so that may be their error. At 100 °C that gas's vapour pressure is about 1e-16 Pa in rev-vdW-DF2, 1e-25 Pa in r²SCAN+rVV10, 1e-17 Pa in optB88-vdW and 1e3 Pa in RPBE.", "rev-vdW-DF2": 573.0, "r²SCAN+rVV10": 623.0, "optB88-vdW": 573.0}, {"member": "HCHO", "note": "None up to 923 K in rev-vdW-DF2, r²SCAN+rVV10, optB88-vdW and RPBE. The precursor's carbon has no sink in the model's main runs, so any that stays shuts the face, and limits the growth by assumption. A lack of deposition by the precursor alone, or a window's upper end, is therefore no sign that it's stable. In the other limit, if its carbon can also become graphite with no barrier, which may be too easy, the precursor alone first goes on depositing at 350 °C in rev-vdW-DF2. Only bare C atoms and chains become graphite, so any other fragments can jam the face, and delay that by over 100 K."}, {"member": "HCOOH", "note": "None up to 923 K in RPBE. The cycles already deposit from 673 K in rev-vdW-DF2 (solid C), 748 K in r²SCAN+rVV10 (solid C) and 723 K in optB88-vdW (solid C), and only the favouring of that solid keeps this from counting. How much of it would form wasn't calculated. The precursor's carbon has no sink in the model's main runs, so any that stays shuts the face, and limits the growth by assumption. A lack of deposition by the precursor alone, or a window's upper end, is therefore no sign that it's stable. In the other limit, if its carbon can also become graphite with no barrier, which may be too easy, the precursor alone first goes on depositing at 350 °C in rev-vdW-DF2. Only bare C atoms and chains become graphite, so any other fragments can jam the face, and delay that by over 100 K.", "rev-vdW-DF2": 698.0, "r²SCAN+rVV10": 773.0, "optB88-vdW": 748.0}, {"member": "HI and then H2", "note": "None up to 923 K in rev-vdW-DF2 and RPBE. With shared crowding, 848 K. The cycles already deposit from 598 K in rev-vdW-DF2 (solid C) and 548 K in optB88-vdW (solid C), and only the favouring of that solid keeps this from counting. How much of it would form wasn't calculated. The precursor's carbon has no sink in the model's main runs, so any that stays shuts the face, and limits the growth by assumption. A lack of deposition by the precursor alone, or a window's upper end, is therefore no sign that it's stable. In the other limit, if its carbon can also become graphite with no barrier, which may be too easy, the precursor alone first goes on depositing at 350 °C in rev-vdW-DF2. Only bare C atoms and chains become graphite, so any other fragments can jam the face, and delay that by over 100 K.", "r²SCAN+rVV10": 623.0, "optB88-vdW": 923.0}, {"member": "N2H4", "note": "None up to 923 K in RPBE. With shared crowding, 823 K. The cycles already deposit from 698 K in r²SCAN+rVV10 (solid C), and only the favouring of that solid keeps this from counting. How much of it would form wasn't calculated. At 400 °C rev-vdW-DF2 favours solid C after Ir(EtCp)(cod), by 0.69 eV an atom. The model keeps such atoms on top, for another dose to remove, so a real film may be less pure, or that solid. The precursor's carbon has no sink in the model's main runs, so any that stays shuts the face, and limits the growth by assumption. A lack of deposition by the precursor alone, or a window's upper end, is therefore no sign that it's stable. In the other limit, if its carbon can also become graphite with no barrier, which may be too easy, the precursor alone first goes on depositing at 350 °C in rev-vdW-DF2. Only bare C atoms and chains become graphite, so any other fragments can jam the face, and delay that by over 100 K. At 375 to 425 °C in optB88-vdW the cycles don't settle, but swing, and their mean is given. Such swings need the model's uniform layer, and may not be real. Near or below the simulated amounts of NH*, DFT's layers rebuild the face or react, so their saturation is unsure, and a real face may go on reacting.", "rev-vdW-DF2": 648.0, "r²SCAN+rVV10": 723.0, "optB88-vdW": 698.0}, {"member": "N2O", "note": "None up to 923 K in RPBE. With shared crowding, none. The cycles already deposit from 573 K in rev-vdW-DF2 (solid C) and 573 K in optB88-vdW (solid C), and only the favouring of that solid keeps this from counting. How much of it would form wasn't calculated. At 375 °C rev-vdW-DF2 favours solid C after Ir(EtCp)(cod), by 0.68 eV an atom; and IrO2 after N2O, by 0.14 eV an atom. The model keeps such atoms on top, for another dose to remove, so a real film may be less pure, or that solid. The precursor's carbon has no sink in the model's main runs, so any that stays shuts the face, and limits the growth by assumption. A lack of deposition by the precursor alone, or a window's upper end, is therefore no sign that it's stable. In the other limit, if its carbon can also become graphite with no barrier, which may be too easy, the precursor alone first goes on depositing at 350 °C in rev-vdW-DF2. Only bare C atoms and chains become graphite, so any other fragments can jam the face, and delay that by over 100 K. IrO3 leaves as fast as its vapour pressure in the model allows at 350 to 400 °C in rev-vdW-DF2; 500 to 625 °C in r²SCAN+rVV10; 350 to 475 °C in optB88-vdW. That rate is an upper bound, and the pressure can be several powers of ten off, so any etching, onset or end of growth there is unsure. Up to 400 °C the film is etched as IrO3 in only some functionals (400 °C in rev-vdW-DF2; 400 °C in optB88-vdW; 350 to 400 °C in RPBE), so that may be their error. At 350 °C that gas's vapour pressure is about 1e-5 Pa in rev-vdW-DF2, 1e-10 Pa in r²SCAN+rVV10, 1e-6 Pa in optB88-vdW and 1e6 Pa in RPBE.", "rev-vdW-DF2": 623.0, "r²SCAN+rVV10": 623.0, "optB88-vdW": 623.0}, {"member": "NH3", "note": "None up to 923 K in RPBE. With shared crowding, 773 K. The cycles already deposit from 723 K in optB88-vdW (solid C), and only the favouring of that solid keeps this from counting. How much of it would form wasn't calculated. At 400 °C rev-vdW-DF2 favours solid C after Ir(EtCp)(cod), by 0.69 eV an atom. The model keeps such atoms on top, for another dose to remove, so a real film may be less pure, or that solid. The precursor's carbon has no sink in the model's main runs, so any that stays shuts the face, and limits the growth by assumption. A lack of deposition by the precursor alone, or a window's upper end, is therefore no sign that it's stable. In the other limit, if its carbon can also become graphite with no barrier, which may be too easy, the precursor alone first goes on depositing at 350 °C in rev-vdW-DF2. Only bare C atoms and chains become graphite, so any other fragments can jam the face, and delay that by over 100 K. At 450 °C in r²SCAN+rVV10 the cycles don't settle, but swing, and their mean is given. Such swings need the model's uniform layer, and may not be real.", "rev-vdW-DF2": 648.0, "r²SCAN+rVV10": 723.0, "optB88-vdW": 748.0}, {"member": "NH3 and then H2", "note": "None up to 923 K in RPBE. With shared crowding, 773 K. The cycles already deposit from 598 K in rev-vdW-DF2 (solid C) and 548 K in optB88-vdW (solid C), and only the favouring of that solid keeps this from counting. How much of it would form wasn't calculated. At 400 °C rev-vdW-DF2 favours solid C after Ir(EtCp)(cod), by 0.70 eV an atom. The model keeps such atoms on top, for another dose to remove, so a real film may be less pure, or that solid. The precursor's carbon has no sink in the model's main runs, so any that stays shuts the face, and limits the growth by assumption. A lack of deposition by the precursor alone, or a window's upper end, is therefore no sign that it's stable. In the other limit, if its carbon can also become graphite with no barrier, which may be too easy, the precursor alone first goes on depositing at 350 °C in rev-vdW-DF2. Only bare C atoms and chains become graphite, so any other fragments can jam the face, and delay that by over 100 K.", "rev-vdW-DF2": 648.0, "r²SCAN+rVV10": 623.0, "optB88-vdW": 698.0}, {"member": "O2", "note": "None up to 923 K in RPBE. With shared crowding, none. At 325 °C rev-vdW-DF2 favours solid C after Ir(EtCp)(cod), by 0.72 eV an atom; and IrO2 after O2, by 0.40 eV an atom. The model keeps such atoms on top, for another dose to remove, so a real film may be less pure, or that solid. The precursor's carbon has no sink in the model's main runs, so any that stays shuts the face, and limits the growth by assumption. A lack of deposition by the precursor alone, or a window's upper end, is therefore no sign that it's stable. In the other limit, if its carbon can also become graphite with no barrier, which may be too easy, the precursor alone first goes on depositing at 350 °C in rev-vdW-DF2. Only bare C atoms and chains become graphite, so any other fragments can jam the face, and delay that by over 100 K. IrO2 or IrO3 leaves as fast as its vapour pressure in the model allows at 325 to 650 °C in rev-vdW-DF2; 500 to 650 °C in r²SCAN+rVV10; 350 to 650 °C in optB88-vdW. That rate is an upper bound, and the pressure can be several powers of ten off, so any etching, onset or end of growth there is unsure. Up to 400 °C the film is etched as IrO3 in only some functionals (375 to 400 °C in rev-vdW-DF2; 400 °C in optB88-vdW; 50 to 400 °C in RPBE), so that may be their error. At 50 °C that gas's vapour pressure is about 1e-21 Pa in rev-vdW-DF2, 1e-30 Pa in r²SCAN+rVV10, 1e-22 Pa in optB88-vdW and 1e2 Pa in RPBE.", "rev-vdW-DF2": 573.0, "r²SCAN+rVV10": 623.0, "optB88-vdW": 573.0}, {"member": "O2 and then CH3OH", "note": "None up to 923 K in optB88-vdW and RPBE. With shared crowding, none. At 325 °C rev-vdW-DF2 favours solid C after Ir(EtCp)(cod), by 0.67 eV an atom; and IrO2 after O2, by 0.40 eV an atom; and C after CH3OH, by 0.61 eV an atom. The model keeps such atoms on top, for another dose to remove, so a real film may be less pure, or that solid. The precursor's carbon has no sink in the model's main runs, so any that stays shuts the face, and limits the growth by assumption. A lack of deposition by the precursor alone, or a window's upper end, is therefore no sign that it's stable. In the other limit, if its carbon can also become graphite with no barrier, which may be too easy, the precursor alone first goes on depositing at 350 °C in rev-vdW-DF2. Only bare C atoms and chains become graphite, so any other fragments can jam the face, and delay that by over 100 K. IrO2 or IrO3 leaves as fast as its vapour pressure in the model allows at 325 to 650 °C in rev-vdW-DF2; 500 to 650 °C in r²SCAN+rVV10; 350 to 650 °C in optB88-vdW. That rate is an upper bound, and the pressure can be several powers of ten off, so any etching, onset or end of growth there is unsure. Up to 400 °C the film is etched as IrO3 in only some functionals (350 to 400 °C in rev-vdW-DF2; 375 to 400 °C in optB88-vdW; 50 to 400 °C in RPBE), so that may be their error. At 50 °C that gas's vapour pressure is about 1e-21 Pa in rev-vdW-DF2, 1e-30 Pa in r²SCAN+rVV10, 1e-22 Pa in optB88-vdW and 1e2 Pa in RPBE.", "rev-vdW-DF2": 573.0, "r²SCAN+rVV10": 598.0}, {"member": "O2 and then H2", "note": "None up to 923 K in RPBE. With shared crowding, none. The cycles already deposit from 548 K in optB88-vdW (solid C), and only the favouring of that solid keeps this from counting. How much of it would form wasn't calculated. At 325 °C rev-vdW-DF2 favours solid C after Ir(EtCp)(cod), by 0.68 eV an atom; and IrO2 after O2, by 0.39 eV an atom. The model keeps such atoms on top, for another dose to remove, so a real film may be less pure, or that solid. The precursor's carbon has no sink in the model's main runs, so any that stays shuts the face, and limits the growth by assumption. A lack of deposition by the precursor alone, or a window's upper end, is therefore no sign that it's stable. In the other limit, if its carbon can also become graphite with no barrier, which may be too easy, the precursor alone first goes on depositing at 350 °C in rev-vdW-DF2. Only bare C atoms and chains become graphite, so any other fragments can jam the face, and delay that by over 100 K. IrO2 or IrO3 leaves as fast as its vapour pressure in the model allows at 325 to 650 °C in rev-vdW-DF2; 500 to 650 °C in r²SCAN+rVV10; 350 to 650 °C in optB88-vdW. That rate is an upper bound, and the pressure can be several powers of ten off, so any etching, onset or end of growth there is unsure. At 275 °C in rev-vdW-DF2 the cycles don't settle, but swing, and their mean is given. Such swings need the model's uniform layer, and may not be real. Up to 400 °C the film is etched as IrO3 in only some functionals (375 to 400 °C in rev-vdW-DF2; 400 °C in optB88-vdW; 50 to 400 °C in RPBE), so that may be their error. At 50 °C that gas's vapour pressure is about 1e-21 Pa in rev-vdW-DF2, 1e-30 Pa in r²SCAN+rVV10, 1e-22 Pa in optB88-vdW and 1e2 Pa in RPBE.", "rev-vdW-DF2": 573.0, "r²SCAN+rVV10": 598.0, "optB88-vdW": 573.0}, {"member": "O2 and then NH3", "note": "None up to 923 K in RPBE. With shared crowding, none. At 325 °C, in most or all of the last cycles, rev-vdW-DF2 favours solid C after Ir(EtCp)(cod), by 0.66 eV an atom; and IrO2 after O2, by 0.38 eV an atom. The model keeps such atoms on top, for another dose to remove, so a real film may be less pure, or that solid. The precursor's carbon has no sink in the model's main runs, so any that stays shuts the face, and limits the growth by assumption. A lack of deposition by the precursor alone, or a window's upper end, is therefore no sign that it's stable. In the other limit, if its carbon can also become graphite with no barrier, which may be too easy, the precursor alone first goes on depositing at 350 °C in rev-vdW-DF2. Only bare C atoms and chains become graphite, so any other fragments can jam the face, and delay that by over 100 K. IrO2 or IrO3 leaves as fast as its vapour pressure in the model allows at 325 to 650 °C in rev-vdW-DF2; 500 to 650 °C in r²SCAN+rVV10; 350 to 650 °C in optB88-vdW. That rate is an upper bound, and the pressure can be several powers of ten off, so any etching, onset or end of growth there is unsure. At 300 to 325 °C in rev-vdW-DF2 the cycles don't settle, but swing, and their mean is given. Such swings need the model's uniform layer, and may not be real. Up to 400 °C the film is etched as IrO3 in only some functionals (375 to 400 °C in rev-vdW-DF2; 400 °C in optB88-vdW; 50 to 400 °C in RPBE), so that may be their error. At 50 °C that gas's vapour pressure is about 1e-21 Pa in rev-vdW-DF2, 1e-30 Pa in r²SCAN+rVV10, 1e-22 Pa in optB88-vdW and 1e2 Pa in RPBE.", "rev-vdW-DF2": 573.0, "r²SCAN+rVV10": 623.0, "optB88-vdW": 573.0}, {"member": "O3", "note": "None up to 923 K in RPBE. With shared crowding, none. At 350 °C rev-vdW-DF2 favours solid C after Ir(EtCp)(cod), by 0.70 eV an atom; and IrO2 after O3, by 0.95 eV an atom. The model keeps such atoms on top, for another dose to remove, so a real film may be less pure, or that solid. The precursor's carbon has no sink in the model's main runs, so any that stays shuts the face, and limits the growth by assumption. A lack of deposition by the precursor alone, or a window's upper end, is therefore no sign that it's stable. In the other limit, if its carbon can also become graphite with no barrier, which may be too easy, the precursor alone first goes on depositing at 350 °C in rev-vdW-DF2. Only bare C atoms and chains become graphite, so any other fragments can jam the face, and delay that by over 100 K. IrO2 or IrO3 leaves as fast as its vapour pressure in the model allows at 325 to 350 and 425 to 650 °C in rev-vdW-DF2; 500 to 650 °C in r²SCAN+rVV10; 325 to 650 °C in optB88-vdW. That rate is an upper bound, and the pressure can be several powers of ten off, so any etching, onset or end of growth there is unsure. Up to 400 °C the film is etched as IrO3 in only some functionals (400 °C in rev-vdW-DF2; 400 °C in optB88-vdW; 50 to 400 °C in RPBE), so that may be their error. At 50 °C that gas's vapour pressure is about 1e-21 Pa in rev-vdW-DF2, 1e-30 Pa in r²SCAN+rVV10, 1e-22 Pa in optB88-vdW and 1e2 Pa in RPBE. Near or below the simulated amounts of O*, DFT's layers rebuild the face or react, so their saturation is unsure, and a real face may go on reacting.", "rev-vdW-DF2": 573.0, "r²SCAN+rVV10": 623.0, "optB88-vdW": 573.0}, {"member": "O3 and then H2", "note": "None up to 923 K in RPBE. With shared crowding, none. At 350 °C rev-vdW-DF2 favours solid C after Ir(EtCp)(cod), by 0.72 eV an atom; and IrO2 after O3, by 0.95 eV an atom. The model keeps such atoms on top, for another dose to remove, so a real film may be less pure, or that solid. The precursor's carbon has no sink in the model's main runs, so any that stays shuts the face, and limits the growth by assumption. A lack of deposition by the precursor alone, or a window's upper end, is therefore no sign that it's stable. In the other limit, if its carbon can also become graphite with no barrier, which may be too easy, the precursor alone first goes on depositing at 350 °C in rev-vdW-DF2. Only bare C atoms and chains become graphite, so any other fragments can jam the face, and delay that by over 100 K. IrO2 or IrO3 leaves as fast as its vapour pressure in the model allows at 325 to 350 and 425 to 650 °C in rev-vdW-DF2; 500 to 650 °C in r²SCAN+rVV10; 350 to 650 °C in optB88-vdW. That rate is an upper bound, and the pressure can be several powers of ten off, so any etching, onset or end of growth there is unsure. At 275 °C in rev-vdW-DF2 the cycles don't settle, but swing, and their mean is given. Such swings need the model's uniform layer, and may not be real. Up to 400 °C the film is etched as IrO3 in only some functionals (400 °C in rev-vdW-DF2; 400 °C in optB88-vdW; 50 to 400 °C in RPBE), so that may be their error. At 50 °C that gas's vapour pressure is about 1e-21 Pa in rev-vdW-DF2, 1e-30 Pa in r²SCAN+rVV10, 1e-22 Pa in optB88-vdW and 1e2 Pa in RPBE.", "rev-vdW-DF2": 573.0, "r²SCAN+rVV10": 598.0, "optB88-vdW": 548.0}, {"member": "chd", "note": "None up to 923 K in rev-vdW-DF2, r²SCAN+rVV10, optB88-vdW and RPBE. The precursor's carbon has no sink in the model's main runs, so any that stays shuts the face, and limits the growth by assumption. A lack of deposition by the precursor alone, or a window's upper end, is therefore no sign that it's stable. In the other limit, if its carbon can also become graphite with no barrier, which may be too easy, the precursor alone first goes on depositing at 350 °C in rev-vdW-DF2. Only bare C atoms and chains become graphite, so any other fragments can jam the face, and delay that by over 100 K."}], "agreement": {"margin": 25.0, "all methods": {"on_each_member's_sign": {"agree": 14, "disagree": 0}, "on_each_pair's_order": {"agree": 31, "disagree": 4, "too_close_to_tell": 55}}, "rev-vdW-DF2 against r²SCAN+rVV10": {"on_each_member's_sign": {"agree": 13, "disagree": 0}, "on_each_pair's_order": {"agree": 33, "disagree": 0, "too_close_to_tell": 45}, "mean_difference": -42.3, "mean_absolute_difference_as_percent_of_the_mean_size": 7.1, "mean_absolute_difference_in_changes_between_members_as_percent_of_their_mean_size": 55.6}, "optB88-vdW against r²SCAN+rVV10": {"on_each_member's_sign": {"agree": 13, "disagree": 0}, "on_each_pair's_order": {"agree": 31, "disagree": 4, "too_close_to_tell": 43}, "mean_difference": 5.77, "mean_absolute_difference_as_percent_of_the_mean_size": 8.5, "mean_absolute_difference_in_changes_between_members_as_percent_of_their_mean_size": 137.9}}}, {"quantity": "the width of the film's window of self-limited growth up to 400 °C, in K (25 for each temperature in it)", "methods_and_checks": ["Our own mean-field simulations of thermal ALD on one face of the film, every 25 °C from 50 to 650 °C, with rate constants from plane-wave DFT: rev-vdW-DF2's structures and vibrations, and each functional's single points. Doses are 10 Pa of the precursor for 2 s and 100 Pa of each co-reactant for 10 s. optB88-vdW is close kin to rev-vdW-DF2, and RPBE has no dispersion, which can give a molecule a false barrier to landing. The model has only the film's own surface and buries free carbon only where a quantity says so, so it can miss the decomposition that ends a real window. It assumes that by-products never return, so that an uphill cycle can run, that a dose of Si or B limits itself, and that just one layer of a compound film can react in a cycle, and mixes freely. It also assumes that H and a co-reactant's own species don't crowd the precursor's, though in DFT's layers they do. Many windows rest on that, so a note gives rev-vdW-DF2's value with shared crowding where it differs. Each cycle has its own list of steps, whose choice can change a carbon-bearing precursor's growth hundreds of times, and decide whether there is any. A full layer can jam, since a step's products need their whole size in it, which can give a false lack of growth. Growth can be very sensitive to those sizes: making one residue 7% smaller cut one cycle's a hundredfold, and giving fragments that differ only in H their own sizes, in place of one, moved some onsets by over 200 K, in several functionals alike. Growth counts as the film's where it's near its composition, the precursor doesn't go on depositing with its residues, and no one foreign solid stays favoured, with over one atom a nm² of its foreign elements on the face, through all the doses (in unlimited growth, the precursor's) of the last cycle, or of most of the last ones where they swing. One usually is after some dose, so a real film may be impure. Growth doesn't count as self-limited where a longer dose of the precursor, or of a co-reactant with Al or Zn, was found to raise the deposit steeply, to several layers. All four functionals put every checked deposition from a halide, a carbonyl or RuO4 too far uphill, by about half of its enthalpy's mean size, so a lack of growth, or etching, may be false even where they agree. This model missed our pass mark against published processes (70% of each outcome right, and temperatures within 50 K, better than guessing their median and 75% in order). So did an earlier version, whose cases guided its changes. It ran at its own doses, on flat faces, and is fitted to no case, but wasn't built blind to any. Growth counted, self-limited or not, at any temperature that the paper tried, unless one foreign solid stayed favoured. The figures are rev-vdW-DF2's. Its new cases are too few for a pass. Of 6 processes that grew the metal, it grew it in 3, but all of those are just old cases with one more dose. In 6 that grew an oxide or a nitride, it grew no metal, but nothing else either. For 7 precursors, its temperatures of decomposition were a mean 219 K from the published ones (42% of the absolute temperature; +162 K with its sign), or 120 K (23%; +40 K) if their carbon can become graphite, against 85 K for guessing their median. Many of the published ones are only upper bounds, and one is disputed. On the old cases, which are no test of the changes, it grew the metal in 19 of the 24 that did (RPBE in 4, and rev-vdW-DF2 in 2 if every adsorbate crowds every other), and wrongly in 3 of the 11 that didn't. It was off by 78 K (16%; +58 K) in 18 lowest reported temperatures of growth, against 47 K for guessing, and by 267 K (50%; +255 K) in 8 of decomposition, or 126 K (24%; +37 K) with graphite, against 86 K. Temperatures outside 50 to 650 °C count as those ends, and without graphite 9 of the 15 precursors didn't decompose below 650 °C. Most of the processes that grew the metal burn the ligands of Ru, Rh or Ir, and none confirms the model's growth from a chloride, or of a silicide or an aluminide. The model also missed our pass mark on published processes for Co, Cu, Ni, Pt, W and four nitrides, with no silicide or aluminide among them. They were listed beforehand, but the model was then changed after runs on closely related cycles, and a few weren't calculated. In rev-vdW-DF2 it grew the metal in 13 of 15 that did (7 if every adsorbate crowds every other, and 4 in RPBE), though two of those were only a Cu precursor's own decomposition. The count stayed at 13 until more of nitrogen's steps were added, which made it 14, but that came after these results had been seen, so the gain is no test. It grew the metal in just 2 of 12 more that had been set aside as poorer tests. It grew a conducting nitride in 2 of 10 that did, and only from 450 °C. Of 28 that gave an oxide, another nitride or nothing, it wrongly grew the conductor in 11 (4 with that crowding), and nothing in 14. With O₂ or O₃ as the only co-reactant, all 12 processes of Co, Cu, Ni and W really gave oxides, but it gave the metal in 7. It was off by a mean 122 K (23% of the absolute temperature; +89 K with its sign) in 11 lowest reported temperatures of growth, most of all on the nitrides, against 79 K for guessing their median. In 11 temperatures of decomposition, many only bounds and none on Cu or Ni, it was off by 264 K (51%; +264 K), or 135 K (26%; +84 K) with graphite, against 66 K. Those figures count as 650 °C the 2 that didn't grow below that, and the 7 that didn't decompose (1 with graphite)."], "members": [{"member": "(CH3)2NNH2", "note": "The precursor's carbon has no sink in the model's main runs, so any that stays shuts the face, and limits the growth by assumption. A lack of deposition by the precursor alone, or a window's upper end, is therefore no sign that it's stable. In the other limit, if its carbon can also become graphite with no barrier, which may be too easy, the precursor alone first goes on depositing at 350 °C in rev-vdW-DF2. Only bare C atoms and chains become graphite, so any other fragments can jam the face, and delay that by over 100 K.", "rev-vdW-DF2": 0.0, "r²SCAN+rVV10": 0.0, "optB88-vdW": 0.0, "RPBE": 0.0}, {"member": "(CH3)3CNH2", "note": "The precursor's carbon has no sink in the model's main runs, so any that stays shuts the face, and limits the growth by assumption. A lack of deposition by the precursor alone, or a window's upper end, is therefore no sign that it's stable. In the other limit, if its carbon can also become graphite with no barrier, which may be too easy, the precursor alone first goes on depositing at 350 °C in rev-vdW-DF2. Only bare C atoms and chains become graphite, so any other fragments can jam the face, and delay that by over 100 K.", "rev-vdW-DF2": 0.0, "r²SCAN+rVV10": 0.0, "optB88-vdW": 0.0, "RPBE": 0.0}, {"member": "CH3CH(CH3)OH", "note": "The precursor's carbon has no sink in the model's main runs, so any that stays shuts the face, and limits the growth by assumption. A lack of deposition by the precursor alone, or a window's upper end, is therefore no sign that it's stable. In the other limit, if its carbon can also become graphite with no barrier, which may be too easy, the precursor alone first goes on depositing at 350 °C in rev-vdW-DF2. Only bare C atoms and chains become graphite, so any other fragments can jam the face, and delay that by over 100 K.", "rev-vdW-DF2": 0.0, "r²SCAN+rVV10": 0.0, "optB88-vdW": 0.0, "RPBE": 0.0}, {"member": "CH3CH2I and then H2", "note": "The precursor's carbon has no sink in the model's main runs, so any that stays shuts the face, and limits the growth by assumption. A lack of deposition by the precursor alone, or a window's upper end, is therefore no sign that it's stable. In the other limit, if its carbon can also become graphite with no barrier, which may be too easy, the precursor alone first goes on depositing at 350 °C in rev-vdW-DF2. Only bare C atoms and chains become graphite, so any other fragments can jam the face, and delay that by over 100 K.", "rev-vdW-DF2": 0.0, "r²SCAN+rVV10": 75.0, "optB88-vdW": 0.0, "RPBE": 0.0}, {"member": "CH3CH2OH", "note": "The precursor's carbon has no sink in the model's main runs, so any that stays shuts the face, and limits the growth by assumption. A lack of deposition by the precursor alone, or a window's upper end, is therefore no sign that it's stable. In the other limit, if its carbon can also become graphite with no barrier, which may be too easy, the precursor alone first goes on depositing at 350 °C in rev-vdW-DF2. Only bare C atoms and chains become graphite, so any other fragments can jam the face, and delay that by over 100 K.", "rev-vdW-DF2": 0.0, "r²SCAN+rVV10": 0.0, "optB88-vdW": 0.0, "RPBE": 0.0}, {"member": "CH3OH", "note": "The precursor's carbon has no sink in the model's main runs, so any that stays shuts the face, and limits the growth by assumption. A lack of deposition by the precursor alone, or a window's upper end, is therefore no sign that it's stable. In the other limit, if its carbon can also become graphite with no barrier, which may be too easy, the precursor alone first goes on depositing at 350 °C in rev-vdW-DF2. Only bare C atoms and chains become graphite, so any other fragments can jam the face, and delay that by over 100 K.", "rev-vdW-DF2": 0.0, "r²SCAN+rVV10": 0.0, "optB88-vdW": 0.0, "RPBE": 0.0}, {"member": "H2", "note": "The precursor's carbon has no sink in the model's main runs, so any that stays shuts the face, and limits the growth by assumption. A lack of deposition by the precursor alone, or a window's upper end, is therefore no sign that it's stable. In the other limit, if its carbon can also become graphite with no barrier, which may be too easy, the precursor alone first goes on depositing at 350 °C in rev-vdW-DF2. Only bare C atoms and chains become graphite, so any other fragments can jam the face, and delay that by over 100 K.", "rev-vdW-DF2": 0.0, "r²SCAN+rVV10": 75.0, "optB88-vdW": 0.0, "RPBE": 0.0}, {"member": "H2O", "note": "With shared crowding, 25 K. The precursor's own deposition leaves 0 K of rev-vdW-DF2's window if its carbon can also become graphite with no barrier. At 400 °C rev-vdW-DF2 favours solid C after Ir(EtCp)(cod), by 0.69 eV an atom. The model keeps such atoms on top, for another dose to remove, so a real film may be less pure, or that solid. The precursor's carbon has no sink in the model's main runs, so any that stays shuts the face, and limits the growth by assumption. A lack of deposition by the precursor alone, or a window's upper end, is therefore no sign that it's stable. In the other limit, if its carbon can also become graphite with no barrier, which may be too easy, the precursor alone first goes on depositing at 350 °C in rev-vdW-DF2. Only bare C atoms and chains become graphite, so any other fragments can jam the face, and delay that by over 100 K. ", "rev-vdW-DF2": 50.0, "r²SCAN+rVV10": 0.0, "optB88-vdW": 0.0, "RPBE": 0.0}, {"member": "H2O2", "note": "With shared crowding, 0 K. The precursor's own deposition leaves 50 K of rev-vdW-DF2's window if its carbon can also become graphite with no barrier. At 325 °C rev-vdW-DF2 favours solid C after Ir(EtCp)(cod), by 0.72 eV an atom; and IrO2 after H2O2, by 0.41 eV an atom. The model keeps such atoms on top, for another dose to remove, so a real film may be less pure, or that solid. The precursor's carbon has no sink in the model's main runs, so any that stays shuts the face, and limits the growth by assumption. A lack of deposition by the precursor alone, or a window's upper end, is therefore no sign that it's stable. In the other limit, if its carbon can also become graphite with no barrier, which may be too easy, the precursor alone first goes on depositing at 350 °C in rev-vdW-DF2. Only bare C atoms and chains become graphite, so any other fragments can jam the face, and delay that by over 100 K. IrO2 or IrO3 leaves as fast as its vapour pressure in the model allows at 325 to 600 and 650 °C in rev-vdW-DF2; 500 to 650 °C in r²SCAN+rVV10; 350 to 650 °C in optB88-vdW. That rate is an upper bound, and the pressure can be several powers of ten off, so any etching, onset or end of growth there is unsure. Up to 400 °C the film is etched as IrO3 in only some functionals (375 to 400 °C in rev-vdW-DF2; 400 °C in optB88-vdW; 100 to 400 °C in RPBE), so that may be their error. At 100 °C that gas's vapour pressure is about 1e-16 Pa in rev-vdW-DF2, 1e-25 Pa in r²SCAN+rVV10, 1e-17 Pa in optB88-vdW and 1e3 Pa in RPBE.", "rev-vdW-DF2": 75.0, "r²SCAN+rVV10": 75.0, "optB88-vdW": 100.0, "RPBE": 0.0}, {"member": "HCHO", "note": "The precursor's carbon has no sink in the model's main runs, so any that stays shuts the face, and limits the growth by assumption. A lack of deposition by the precursor alone, or a window's upper end, is therefore no sign that it's stable. In the other limit, if its carbon can also become graphite with no barrier, which may be too easy, the precursor alone first goes on depositing at 350 °C in rev-vdW-DF2. Only bare C atoms and chains become graphite, so any other fragments can jam the face, and delay that by over 100 K.", "rev-vdW-DF2": 0.0, "r²SCAN+rVV10": 0.0, "optB88-vdW": 0.0, "RPBE": 0.0}, {"member": "HCOOH", "note": "The precursor's carbon has no sink in the model's main runs, so any that stays shuts the face, and limits the growth by assumption. A lack of deposition by the precursor alone, or a window's upper end, is therefore no sign that it's stable. In the other limit, if its carbon can also become graphite with no barrier, which may be too easy, the precursor alone first goes on depositing at 350 °C in rev-vdW-DF2. Only bare C atoms and chains become graphite, so any other fragments can jam the face, and delay that by over 100 K.", "rev-vdW-DF2": 0.0, "r²SCAN+rVV10": 0.0, "optB88-vdW": 0.0, "RPBE": 0.0}, {"member": "HI and then H2", "note": "The precursor's carbon has no sink in the model's main runs, so any that stays shuts the face, and limits the growth by assumption. A lack of deposition by the precursor alone, or a window's upper end, is therefore no sign that it's stable. In the other limit, if its carbon can also become graphite with no barrier, which may be too easy, the precursor alone first goes on depositing at 350 °C in rev-vdW-DF2. Only bare C atoms and chains become graphite, so any other fragments can jam the face, and delay that by over 100 K.", "rev-vdW-DF2": 0.0, "r²SCAN+rVV10": 75.0, "optB88-vdW": 0.0, "RPBE": 0.0}, {"member": "N2H4", "note": "With shared crowding, 0 K. The precursor's own deposition leaves 0 K of rev-vdW-DF2's window if its carbon can also become graphite with no barrier. At 400 °C rev-vdW-DF2 favours solid C after Ir(EtCp)(cod), by 0.69 eV an atom. The model keeps such atoms on top, for another dose to remove, so a real film may be less pure, or that solid. The precursor's carbon has no sink in the model's main runs, so any that stays shuts the face, and limits the growth by assumption. A lack of deposition by the precursor alone, or a window's upper end, is therefore no sign that it's stable. In the other limit, if its carbon can also become graphite with no barrier, which may be too easy, the precursor alone first goes on depositing at 350 °C in rev-vdW-DF2. Only bare C atoms and chains become graphite, so any other fragments can jam the face, and delay that by over 100 K. At 375 to 425 °C in optB88-vdW the cycles don't settle, but swing, and their mean is given. Such swings need the model's uniform layer, and may not be real. Near or below the simulated amounts of NH*, DFT's layers rebuild the face or react, so their saturation is unsure, and a real face may go on reacting.", "rev-vdW-DF2": 50.0, "r²SCAN+rVV10": 0.0, "optB88-vdW": 0.0, "RPBE": 0.0}, {"member": "N2O", "note": "With shared crowding, 0 K. The precursor's own deposition leaves 0 K of rev-vdW-DF2's window if its carbon can also become graphite with no barrier. At 375 °C rev-vdW-DF2 favours solid C after Ir(EtCp)(cod), by 0.68 eV an atom; and IrO2 after N2O, by 0.14 eV an atom. The model keeps such atoms on top, for another dose to remove, so a real film may be less pure, or that solid. The precursor's carbon has no sink in the model's main runs, so any that stays shuts the face, and limits the growth by assumption. A lack of deposition by the precursor alone, or a window's upper end, is therefore no sign that it's stable. In the other limit, if its carbon can also become graphite with no barrier, which may be too easy, the precursor alone first goes on depositing at 350 °C in rev-vdW-DF2. Only bare C atoms and chains become graphite, so any other fragments can jam the face, and delay that by over 100 K. IrO3 leaves as fast as its vapour pressure in the model allows at 350 to 400 °C in rev-vdW-DF2; 500 to 625 °C in r²SCAN+rVV10; 350 to 475 °C in optB88-vdW. That rate is an upper bound, and the pressure can be several powers of ten off, so any etching, onset or end of growth there is unsure. Up to 400 °C the film is etched as IrO3 in only some functionals (400 °C in rev-vdW-DF2; 400 °C in optB88-vdW; 350 to 400 °C in RPBE), so that may be their error. At 350 °C that gas's vapour pressure is about 1e-5 Pa in rev-vdW-DF2, 1e-10 Pa in r²SCAN+rVV10, 1e-6 Pa in optB88-vdW and 1e6 Pa in RPBE.", "rev-vdW-DF2": 50.0, "r²SCAN+rVV10": 75.0, "optB88-vdW": 50.0, "RPBE": 0.0}, {"member": "NH3", "note": "With shared crowding, 0 K. The precursor's own deposition leaves 0 K of rev-vdW-DF2's window if its carbon can also become graphite with no barrier. At 400 °C rev-vdW-DF2 favours solid C after Ir(EtCp)(cod), by 0.69 eV an atom. The model keeps such atoms on top, for another dose to remove, so a real film may be less pure, or that solid. The precursor's carbon has no sink in the model's main runs, so any that stays shuts the face, and limits the growth by assumption. A lack of deposition by the precursor alone, or a window's upper end, is therefore no sign that it's stable. In the other limit, if its carbon can also become graphite with no barrier, which may be too easy, the precursor alone first goes on depositing at 350 °C in rev-vdW-DF2. Only bare C atoms and chains become graphite, so any other fragments can jam the face, and delay that by over 100 K. At 450 °C in r²SCAN+rVV10 the cycles don't settle, but swing, and their mean is given. Such swings need the model's uniform layer, and may not be real.", "rev-vdW-DF2": 50.0, "r²SCAN+rVV10": 0.0, "optB88-vdW": 0.0, "RPBE": 0.0}, {"member": "NH3 and then H2", "note": "With shared crowding, 0 K. The precursor's own deposition leaves 0 K of rev-vdW-DF2's window if its carbon can also become graphite with no barrier. At 400 °C rev-vdW-DF2 favours solid C after Ir(EtCp)(cod), by 0.70 eV an atom. The model keeps such atoms on top, for another dose to remove, so a real film may be less pure, or that solid. The precursor's carbon has no sink in the model's main runs, so any that stays shuts the face, and limits the growth by assumption. A lack of deposition by the precursor alone, or a window's upper end, is therefore no sign that it's stable. In the other limit, if its carbon can also become graphite with no barrier, which may be too easy, the precursor alone first goes on depositing at 350 °C in rev-vdW-DF2. Only bare C atoms and chains become graphite, so any other fragments can jam the face, and delay that by over 100 K.", "rev-vdW-DF2": 50.0, "r²SCAN+rVV10": 75.0, "optB88-vdW": 0.0, "RPBE": 0.0}, {"member": "O2", "note": "With shared crowding, 0 K. The precursor's own deposition leaves 50 K of rev-vdW-DF2's window if its carbon can also become graphite with no barrier. At 325 °C rev-vdW-DF2 favours solid C after Ir(EtCp)(cod), by 0.72 eV an atom; and IrO2 after O2, by 0.40 eV an atom. The model keeps such atoms on top, for another dose to remove, so a real film may be less pure, or that solid. The precursor's carbon has no sink in the model's main runs, so any that stays shuts the face, and limits the growth by assumption. A lack of deposition by the precursor alone, or a window's upper end, is therefore no sign that it's stable. In the other limit, if its carbon can also become graphite with no barrier, which may be too easy, the precursor alone first goes on depositing at 350 °C in rev-vdW-DF2. Only bare C atoms and chains become graphite, so any other fragments can jam the face, and delay that by over 100 K. IrO2 or IrO3 leaves as fast as its vapour pressure in the model allows at 325 to 650 °C in rev-vdW-DF2; 500 to 650 °C in r²SCAN+rVV10; 350 to 650 °C in optB88-vdW. That rate is an upper bound, and the pressure can be several powers of ten off, so any etching, onset or end of growth there is unsure. Up to 400 °C the film is etched as IrO3 in only some functionals (375 to 400 °C in rev-vdW-DF2; 400 °C in optB88-vdW; 50 to 400 °C in RPBE), so that may be their error. At 50 °C that gas's vapour pressure is about 1e-21 Pa in rev-vdW-DF2, 1e-30 Pa in r²SCAN+rVV10, 1e-22 Pa in optB88-vdW and 1e2 Pa in RPBE.", "rev-vdW-DF2": 75.0, "r²SCAN+rVV10": 75.0, "optB88-vdW": 100.0, "RPBE": 0.0}, {"member": "O2 and then CH3OH", "note": "With shared crowding, 0 K. At 325 °C rev-vdW-DF2 favours solid C after Ir(EtCp)(cod), by 0.67 eV an atom; and IrO2 after O2, by 0.40 eV an atom; and C after CH3OH, by 0.61 eV an atom. The model keeps such atoms on top, for another dose to remove, so a real film may be less pure, or that solid. The precursor's carbon has no sink in the model's main runs, so any that stays shuts the face, and limits the growth by assumption. A lack of deposition by the precursor alone, or a window's upper end, is therefore no sign that it's stable. In the other limit, if its carbon can also become graphite with no barrier, which may be too easy, the precursor alone first goes on depositing at 350 °C in rev-vdW-DF2. Only bare C atoms and chains become graphite, so any other fragments can jam the face, and delay that by over 100 K. IrO2 or IrO3 leaves as fast as its vapour pressure in the model allows at 325 to 650 °C in rev-vdW-DF2; 500 to 650 °C in r²SCAN+rVV10; 350 to 650 °C in optB88-vdW. That rate is an upper bound, and the pressure can be several powers of ten off, so any etching, onset or end of growth there is unsure. Up to 400 °C the film is etched as IrO3 in only some functionals (350 to 400 °C in rev-vdW-DF2; 375 to 400 °C in optB88-vdW; 50 to 400 °C in RPBE), so that may be their error. At 50 °C that gas's vapour pressure is about 1e-21 Pa in rev-vdW-DF2, 1e-30 Pa in r²SCAN+rVV10, 1e-22 Pa in optB88-vdW and 1e2 Pa in RPBE.", "rev-vdW-DF2": 50.0, "r²SCAN+rVV10": 75.0, "optB88-vdW": 0.0, "RPBE": 0.0}, {"member": "O2 and then H2", "note": "With shared crowding, 0 K. The precursor's own deposition leaves 50 K of rev-vdW-DF2's window if its carbon can also become graphite with no barrier. At 325 °C rev-vdW-DF2 favours solid C after Ir(EtCp)(cod), by 0.68 eV an atom; and IrO2 after O2, by 0.39 eV an atom. The model keeps such atoms on top, for another dose to remove, so a real film may be less pure, or that solid. The precursor's carbon has no sink in the model's main runs, so any that stays shuts the face, and limits the growth by assumption. A lack of deposition by the precursor alone, or a window's upper end, is therefore no sign that it's stable. In the other limit, if its carbon can also become graphite with no barrier, which may be too easy, the precursor alone first goes on depositing at 350 °C in rev-vdW-DF2. Only bare C atoms and chains become graphite, so any other fragments can jam the face, and delay that by over 100 K. IrO2 or IrO3 leaves as fast as its vapour pressure in the model allows at 325 to 650 °C in rev-vdW-DF2; 500 to 650 °C in r²SCAN+rVV10; 350 to 650 °C in optB88-vdW. That rate is an upper bound, and the pressure can be several powers of ten off, so any etching, onset or end of growth there is unsure. At 275 °C in rev-vdW-DF2 the cycles don't settle, but swing, and their mean is given. Such swings need the model's uniform layer, and may not be real. Up to 400 °C the film is etched as IrO3 in only some functionals (375 to 400 °C in rev-vdW-DF2; 400 °C in optB88-vdW; 50 to 400 °C in RPBE), so that may be their error. At 50 °C that gas's vapour pressure is about 1e-21 Pa in rev-vdW-DF2, 1e-30 Pa in r²SCAN+rVV10, 1e-22 Pa in optB88-vdW and 1e2 Pa in RPBE.", "rev-vdW-DF2": 75.0, "r²SCAN+rVV10": 100.0, "optB88-vdW": 100.0, "RPBE": 0.0}, {"member": "O2 and then NH3", "note": "With shared crowding, 0 K. The precursor's own deposition leaves 50 K of rev-vdW-DF2's window if its carbon can also become graphite with no barrier. At 325 °C, in most or all of the last cycles, rev-vdW-DF2 favours solid C after Ir(EtCp)(cod), by 0.66 eV an atom; and IrO2 after O2, by 0.38 eV an atom. The model keeps such atoms on top, for another dose to remove, so a real film may be less pure, or that solid. The precursor's carbon has no sink in the model's main runs, so any that stays shuts the face, and limits the growth by assumption. A lack of deposition by the precursor alone, or a window's upper end, is therefore no sign that it's stable. In the other limit, if its carbon can also become graphite with no barrier, which may be too easy, the precursor alone first goes on depositing at 350 °C in rev-vdW-DF2. Only bare C atoms and chains become graphite, so any other fragments can jam the face, and delay that by over 100 K. IrO2 or IrO3 leaves as fast as its vapour pressure in the model allows at 325 to 650 °C in rev-vdW-DF2; 500 to 650 °C in r²SCAN+rVV10; 350 to 650 °C in optB88-vdW. That rate is an upper bound, and the pressure can be several powers of ten off, so any etching, onset or end of growth there is unsure. At 300 to 325 °C in rev-vdW-DF2 the cycles don't settle, but swing, and their mean is given. Such swings need the model's uniform layer, and may not be real. Up to 400 °C the film is etched as IrO3 in only some functionals (375 to 400 °C in rev-vdW-DF2; 400 °C in optB88-vdW; 50 to 400 °C in RPBE), so that may be their error. At 50 °C that gas's vapour pressure is about 1e-21 Pa in rev-vdW-DF2, 1e-30 Pa in r²SCAN+rVV10, 1e-22 Pa in optB88-vdW and 1e2 Pa in RPBE.", "rev-vdW-DF2": 75.0, "r²SCAN+rVV10": 75.0, "optB88-vdW": 100.0, "RPBE": 0.0}, {"member": "O3", "note": "With shared crowding, 0 K. The precursor's own deposition leaves 50 K of rev-vdW-DF2's window if its carbon can also become graphite with no barrier. At 350 °C rev-vdW-DF2 favours solid C after Ir(EtCp)(cod), by 0.70 eV an atom; and IrO2 after O3, by 0.95 eV an atom. The model keeps such atoms on top, for another dose to remove, so a real film may be less pure, or that solid. The precursor's carbon has no sink in the model's main runs, so any that stays shuts the face, and limits the growth by assumption. A lack of deposition by the precursor alone, or a window's upper end, is therefore no sign that it's stable. In the other limit, if its carbon can also become graphite with no barrier, which may be too easy, the precursor alone first goes on depositing at 350 °C in rev-vdW-DF2. Only bare C atoms and chains become graphite, so any other fragments can jam the face, and delay that by over 100 K. IrO2 or IrO3 leaves as fast as its vapour pressure in the model allows at 325 to 350 and 425 to 650 °C in rev-vdW-DF2; 500 to 650 °C in r²SCAN+rVV10; 325 to 650 °C in optB88-vdW. That rate is an upper bound, and the pressure can be several powers of ten off, so any etching, onset or end of growth there is unsure. Up to 400 °C the film is etched as IrO3 in only some functionals (400 °C in rev-vdW-DF2; 400 °C in optB88-vdW; 50 to 400 °C in RPBE), so that may be their error. At 50 °C that gas's vapour pressure is about 1e-21 Pa in rev-vdW-DF2, 1e-30 Pa in r²SCAN+rVV10, 1e-22 Pa in optB88-vdW and 1e2 Pa in RPBE. Near or below the simulated amounts of O*, DFT's layers rebuild the face or react, so their saturation is unsure, and a real face may go on reacting.", "rev-vdW-DF2": 100.0, "r²SCAN+rVV10": 75.0, "optB88-vdW": 100.0, "RPBE": 0.0}, {"member": "O3 and then H2", "note": "With shared crowding, 0 K. The precursor's own deposition leaves 50 K of rev-vdW-DF2's window if its carbon can also become graphite with no barrier. At 350 °C rev-vdW-DF2 favours solid C after Ir(EtCp)(cod), by 0.72 eV an atom; and IrO2 after O3, by 0.95 eV an atom. The model keeps such atoms on top, for another dose to remove, so a real film may be less pure, or that solid. The precursor's carbon has no sink in the model's main runs, so any that stays shuts the face, and limits the growth by assumption. A lack of deposition by the precursor alone, or a window's upper end, is therefore no sign that it's stable. In the other limit, if its carbon can also become graphite with no barrier, which may be too easy, the precursor alone first goes on depositing at 350 °C in rev-vdW-DF2. Only bare C atoms and chains become graphite, so any other fragments can jam the face, and delay that by over 100 K. IrO2 or IrO3 leaves as fast as its vapour pressure in the model allows at 325 to 350 and 425 to 650 °C in rev-vdW-DF2; 500 to 650 °C in r²SCAN+rVV10; 350 to 650 °C in optB88-vdW. That rate is an upper bound, and the pressure can be several powers of ten off, so any etching, onset or end of growth there is unsure. At 275 °C in rev-vdW-DF2 the cycles don't settle, but swing, and their mean is given. Such swings need the model's uniform layer, and may not be real. Up to 400 °C the film is etched as IrO3 in only some functionals (400 °C in rev-vdW-DF2; 400 °C in optB88-vdW; 50 to 400 °C in RPBE), so that may be their error. At 50 °C that gas's vapour pressure is about 1e-21 Pa in rev-vdW-DF2, 1e-30 Pa in r²SCAN+rVV10, 1e-22 Pa in optB88-vdW and 1e2 Pa in RPBE.", "rev-vdW-DF2": 100.0, "r²SCAN+rVV10": 100.0, "optB88-vdW": 125.0, "RPBE": 0.0}, {"member": "chd", "note": "The precursor's carbon has no sink in the model's main runs, so any that stays shuts the face, and limits the growth by assumption. A lack of deposition by the precursor alone, or a window's upper end, is therefore no sign that it's stable. In the other limit, if its carbon can also become graphite with no barrier, which may be too easy, the precursor alone first goes on depositing at 350 °C in rev-vdW-DF2. Only bare C atoms and chains become graphite, so any other fragments can jam the face, and delay that by over 100 K.", "rev-vdW-DF2": 0.0, "r²SCAN+rVV10": 0.0, "optB88-vdW": 0.0, "RPBE": 0.0}], "agreement": {"margin": 25.0, "all methods but RPBE": {"on_each_member's_sign": {"agree": 7, "disagree": 0, "too_close_to_tell": 16}, "on_each_pair's_order": {"agree": 62, "disagree": 9, "too_close_to_tell": 182}}, "all methods": {"on_each_member's_sign": {"agree": 0, "disagree": 0, "too_close_to_tell": 23}, "on_each_pair's_order": {"agree": 0, "disagree": 9, "too_close_to_tell": 244}}, "r²SCAN+rVV10 against rev-vdW-DF2": {"on_each_member's_sign": {"agree": 9, "disagree": 0, "too_close_to_tell": 14}, "on_each_pair's_order": {"agree": 78, "disagree": 9, "too_close_to_tell": 166}, "mean_difference": 6.52, "mean_absolute_difference_as_percent_of_the_mean_size": 62.5, "mean_absolute_difference_in_changes_between_members_as_percent_of_their_mean_size": 90.2}, "optB88-vdW against rev-vdW-DF2": {"on_each_member's_sign": {"agree": 7, "disagree": 0, "too_close_to_tell": 16}, "on_each_pair's_order": {"agree": 89, "disagree": 0, "too_close_to_tell": 164}, "mean_difference": -5.43, "mean_absolute_difference_as_percent_of_the_mean_size": 46.9, "mean_absolute_difference_in_changes_between_members_as_percent_of_their_mean_size": 66.2}, "RPBE against rev-vdW-DF2": {"on_each_member's_sign": {"agree": 0, "disagree": 0, "too_close_to_tell": 23}, "on_each_pair's_order": {"agree": 0, "disagree": 0, "too_close_to_tell": 253}, "mean_difference": -34.8, "mean_absolute_difference_as_percent_of_the_mean_size": 100.0, "mean_absolute_difference_in_changes_between_members_as_percent_of_their_mean_size": 100.0}}}]}